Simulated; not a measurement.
{"material": "amorphous Si₆₂Y₂₇Ta₁₁ oxide", "family": "silicate, aluminate and oxynitride glasses", "design": {"Al": 0, "Mg": 0, "Sr": 0, "La": 0, "Y": 27, "Sc": 0, "Ta": 11, "Ti": 0, "nitrogen": 0}, "nominal_atomic_percent": {"Si": 21.23, "Y": 9.25, "Ta": 3.77, "O": 65.75}, "method": "One small cell of this glass, which a learned potential quenched from the melt. r²SCAN in the DFT code relaxed the atoms without spin, in a cell whose volume the potential had set, and HSE06 was run on the result. A gap lies between a cell's highest filled and lowest empty levels at Γ, so tail and defect states count. The formation energy is from the elements' crystals and O₂ and N₂ molecules, with no correction. The quench is many orders of magnitude faster than any real melt's, and the glass has no hydrogen or pores, so a deposited film may be denser or lighter. This composition may crystallise or unmix when it is really melted.", "check_against_measurements": "None of these values has been checked against measurements.", "atoms_in_the_cell": {"O": 52, "Si": 17, "Ta": 3, "Y": 7}, "shows_crystalline_order": false, "formation_energy_ev_per_atom": -3.138, "r2scan_gap_ev": 4.298, "hse06_gap_ev": 5.43, "relaxation": {"converged": true, "steps": 7, "energy_change_ev": -0.147, "largest_force_left_ev_per_angstrom": 0.041}, "structure_from_the_learned_potential": {"cubic_cell_side_angstrom": 10.419, "positions_angstrom": {"O": [[7.886, 6.413, 9.211], [4.458, 9.978, 1.777], [6.358, 0.078, 3.602], [1.446, 6.425, 1.848], [1.355, 2.264, 3.629], [1.716, 0.822, 7.031], [2.264, 5.539, 9.253], [5.717, 7.818, 8.117], [7.643, 6.253, 1.546], [1.727, 8.808, 5.969], [4.452, 3.867, 5.452], [2.418, 0.661, 0.754], [9.976, 6.008, 4.52], [3.923, 1.203, 4.683], [8.308, 9.122, 2.377], [7.625, 4.049, 8.118], [4.793, 5.204, 8.409], [1.452, 9.136, 8.649], [3.811, 6.273, 4.461], [8.958, 2.53, 3.65], [8.604, 4.125, 5.608], [5.131, 5.471, 1.214], [3.184, 3.24, 7.882], [9.371, 9.844, 4.579], [3.52, 7.004, 6.971], [5.824, 5.923, 6.18], [8.729, 2.215, 0.044], [5.784, 7.771, 2.471], [9.631, 7.36, 0.431], [6.124, 5.353, 3.648], [4.319, 3.147, 2.32], [4.084, 9.984, 9.55], [6.784, 0.616, 0.809], [6.77, 2.247, 5.369], [7.3, 10.057, 6.393], [7.041, 8.522, 0.142], [2.751, 8.411, 3.454], [9.152, 1.535, 6.077], [0.327, 8.535, 2.681], [9.662, 4.628, 9.814], [0.855, 2.491, 9.688], [9.653, 5.713, 7.346], [6.394, 3.26, 0.647], [0.865, 4.139, 5.919], [9.881, 9.678, 7.098], [3.889, 3.578, 10.22], [5.027, 0.972, 7.113], [10.331, 3.404, 1.659], [2.431, 8.472, 0.823], [10.166, 0.671, 2.336], [6.604, 1.671, 8.927], [4.733, 9.104, 5.434]], "Si": [[7.145, 1.978, 10.399], [6.118, 6.215, 2.264], [4.933, 3.857, 1.043], [1.796, 7.923, 2.278], [8.679, 5.142, 8.555], [3.401, 9.796, 0.563], [10.042, 3.14, 0.004], [8.864, 10.342, 6.04], [1.101, 9.719, 7.182], [5.019, 6.567, 7.474], [9.965, 5.041, 5.832], [8.352, 2.618, 5.164], [3.395, 4.483, 8.934], [8.028, 7.229, 0.173], [10.346, 2.219, 2.852], [9.656, 9.698, 3.012], [5.023, 5.264, 4.885]], "Ta": [[6.472, 9.533, 1.978], [5.56, 0.488, 5.346], [3.298, 7.96, 5.279]], "Y": [[2.51, 1.377, 9.028], [3.229, 1.442, 2.675], [5.859, 3.182, 7.354], [2.428, 2.722, 5.784], [1.112, 7.236, 9.684], [6.088, 9.837, 8.594], [9.868, 5.961, 2.417]]}}, "structure_relaxed_by_dft": {"cubic_cell_side_angstrom": 10.419, "positions_angstrom": {"O": [[7.876, 6.403, 9.227], [4.5, 10.001, 1.772], [6.425, 0.032, 3.638], [1.427, 6.464, 1.807], [1.338, 2.31, 3.62], [1.701, 0.806, 7.007], [2.226, 5.528, 9.188], [5.758, 7.789, 8.123], [7.644, 6.24, 1.556], [1.739, 8.781, 5.963], [4.426, 3.869, 5.457], [2.459, 0.661, 0.743], [9.938, 5.914, 4.469], [3.954, 1.202, 4.658], [8.351, 9.14, 2.316], [7.605, 4.023, 8.173], [4.778, 5.189, 8.399], [1.443, 9.133, 8.632], [3.839, 6.277, 4.465], [8.951, 2.58, 3.665], [8.544, 4.094, 5.667], [5.112, 5.512, 1.254], [3.188, 3.209, 7.9], [9.377, 9.858, 4.548], [3.568, 7.035, 6.954], [5.84, 5.882, 6.2], [8.701, 2.217, 10.41], [5.834, 7.785, 2.531], [9.629, 7.331, 0.439], [6.129, 5.328, 3.659], [4.319, 3.17, 2.331], [4.106, 9.981, 9.527], [6.815, 0.667, 0.887], [6.745, 2.209, 5.372], [7.304, 10.054, 6.395], [7.051, 8.524, 0.143], [2.804, 8.379, 3.44], [9.144, 1.515, 6.057], [0.417, 8.657, 2.653], [9.665, 4.624, 9.803], [0.842, 2.468, 9.711], [9.6, 5.706, 7.33], [6.383, 3.305, 0.665], [0.823, 4.133, 5.942], [9.881, 9.651, 7.069], [3.865, 3.633, 10.252], [5.01, 0.938, 7.104], [10.3, 3.426, 1.651], [2.503, 8.471, 0.814], [10.141, 0.73, 2.312], [6.49, 1.665, 8.985], [4.772, 9.089, 5.441]], "Si": [[7.104, 2.007, 0.008], [6.128, 6.226, 2.299], [4.922, 3.902, 1.061], [1.829, 7.951, 2.265], [8.651, 5.136, 8.559], [3.455, 9.812, 0.557], [10.02, 3.139, 10.402], [8.863, 10.326, 6.017], [1.098, 9.7, 7.158], [5.043, 6.554, 7.476], [9.903, 5.016, 5.83], [8.329, 2.6, 5.174], [3.375, 4.483, 8.931], [8.027, 7.226, 0.184], [10.322, 2.25, 2.863], [9.679, 9.734, 2.976], [5.028, 5.259, 4.899]], "Ta": [[6.502, 9.553, 2.006], [5.551, 0.492, 5.358], [3.327, 7.965, 5.282]], "Y": [[2.477, 1.336, 9.012], [3.214, 1.473, 2.652], [5.845, 3.173, 7.375], [2.391, 2.764, 5.782], [1.149, 7.252, 9.739], [6.116, 9.817, 8.569], [9.863, 5.828, 2.361]]}}, "run_times": ["a learned potential's quench at 7 K/ps in LAMMPS, 4 melts to a run, 4 runs (400 atoms): 3,804 to 3,851 s each on 4 vCPUs (AMD EPYC).", "a learned potential's quench of 6 small cells in LAMMPS (79 atoms): 240 s on 4 vCPUs (AMD EPYC).", "r²SCAN relaxation, 6 runs (76 to 79 atoms): 45 to 86 s each on 16 vCPUs (AMD EPYC, Intel Xeon).", "r²SCAN single point, 6 runs (76 to 79 atoms): 6 to 10 s each on 16 vCPUs (AMD EPYC, Intel Xeon).", "HSE06 single point, 6 runs (76 to 79 atoms): 13 to 40 s each on 16 vCPUs (AMD EPYC, Intel Xeon)."]}